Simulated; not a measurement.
{"material": "Pnma CoB(001) on P2₁/c La₂Si₂O₇(001)", "family": "metals on semiconductors and insulators", "design": {"substrate": "La2Si2O7", "film": "CoB", "fit": 1}, "method": "One abrupt interface between two stoichiometric slabs in vacuum, at 0 K, with the film strained to the substrate. Indices are on the axes of each space group's standard setting. Each crystal was relaxed beforehand in r²SCAN+rVV10 in VASP. The learned potential PET-MAD ranked its faces and endings, and with D3 chose the arrangement, and but for magnetic metals and some other magnets set the film's thinning and inner displacements and each slab's far face, which DFT holds as they are. r²SCAN+rVV10 in our DFT code (PAW, 480 eV, dipole correction) relaxed up to 6 Å on each side of the interface, and the same atoms of each slab alone, for up to three pairs of endings. The values are those of the pair with the highest work of separation less the cost of its two cuts, which is the potential's less what the bare slabs gain in DFT. Band edges are those of the unstrained bulk crystals in HSE06, plus any spin–orbit shift from r²SCAN in VASP, lined up by the atoms' potentials in each slab's middle, and followed to the interface along any field there.", "check_against_measurements": {"summary": "The barriers were compared with published measurements on 249 pairs, whatever face was measured and with a pair's two barriers related by its measured gap, and were 0.45 eV off for electrons and 0.53 for holes (root mean square), with the largest misses on wide gaps. Their differences between two substrates under one metal beat predicting none, though for electrons only narrowly without the gaps of over 5 eV, but those between two metals on one substrate didn't: they were 0.44 eV off against 0.38, though 70% of those measured at 0.2 eV or more had the right sign. The works were compared with those of 62 pairs, mostly from liquid drops on ceramics or glass and then raised by 28% (the median by which the solid metals' calculated surface energies exceed their liquids' measured surface tensions), and were 0.76 J/m² too high on average, most of all on nitrides, SiC and diamond, and their differences were worse than predicting none (1.04 against 0.54 J/m²). The dipole is unchecked. Where two metals' barriers were calculated to differ by 0.65 eV or more, the measured difference was typically a third of that, so a ranking of metals is the calculation's, and may not hold in real contacts. The 25 electron barriers that were calculated at 0.6 eV or less, with 1.5 eV or more for holes, were 0.5 eV too low on average. About a fifth of the library was added after this comparison: most of its magnets, ordered alloys and semimetals, every crystal of over 24 atoms, and those with Pr, Nd or a noble gas. Eleven electron barriers with those metals, seven of them Cr's, were then 0.77 eV off, or 0.43 without Cr on BN, which was 2.2 eV too low. Three more were stopped unfinished.", "properties": {"electron barrier": {"bar": "missed, with an error in a change of substrate of 0.63 eV, against a bar of 0.40 and 1.31 for predicting no change", "least_change_taken_as_resolved": "0.65 eV"}, "hole barrier": {"bar": "missed, with an error in a change of substrate of 0.80 eV, against a bar of 0.40 and 1.71 for predicting no change", "least_change_taken_as_resolved": "0.8 eV"}}, "failed": {"a barrier's change between two metals on one substrate": "an error of 0.44 eV, against a bar of 0.40 and 0.38 for predicting no change", "work of separation": "an error in a change of 1.04 J/m², against a bar of 0.45 and 0.54 for predicting no change"}}, "known_limit": "Against measurements of liquid metals on crystals with a gap, this method's works of separation did worse than predicting no change. They are those of ideal, clean faces, and can be many times the measured ones, above all on diamond, SiC and nitrides.", "warnings": ["Only those faces of La₂Si₂O₇ that have small cells were tried, so it may have one of lower energy.", "Nothing tests how far the two crystals would react in time, or whether this interface could be grown. Other faces, endings or oxygen contents can give very different values."], "caution": "Some of these results are doubtful; see the notes after them.", "substrate": {"formula": "La2Si2O7", "space_group": "P2_1/c", "lattice_lengths_A": [5.424, 8.746, 14.177], "face": "(001)", "cells_in_the_ending": 1, "outer_planes_before_relaxing": "LaO₂, SiO at 0.9 Å, LaO₂ at 2.1 Å, O₂ at 2.4 Å", "on_the_relaxed_bare_face": "each element's outermost atom lies at a depth of 0.0 Å for O, 0.4 Å for La and 0.7 Å for Si", "hse06_gap_eV": 6.95, "r2scan_rvv10_gap_without_spin_orbit_coupling_eV": 5.57, "spin_orbit_coupling_included": true, "bare_ionisation_energy_eV": 8.19, "bare_electron_affinity_eV": 1.24}, "film": {"formula": "CoB", "space_group": "Pnma", "lattice_lengths_A": [5.106, 3.041, 3.88], "face": "(001)", "cells_in_the_ending": 1, "outer_planes_before_relaxing": "CoB, CoB at 1.0 Å, CoB at 1.9 Å, CoB at 2.9 Å", "on_the_relaxed_bare_face": "each element's outermost atom lies at a depth of 0.0 Å for Co and 0.1 Å for B", "note": "The lattice lengths are the unstrained crystal's, and the bare levels the strained film's.", "bare_work_function_eV": 4.94}, "fit": "6 cells of CoB(001) on 2 of La₂Si₂O₇(001), with [100] along [110], in 94.9 Å² and 276 atoms; the film is strained by +4.1% and −2.2% in the plane and −0.5% along its normal", "values": {"electron_barrier_eV": 3.11, "hole_barrier_eV": 3.84, "work_of_separation_J_per_m2": 1.44, "shortest_distance_across_A": 1.42, "interface_dipole_eV": 0.59}, "standard_errors": {}, "definitions": {"electron_barrier_eV": "The substrate's conduction edge less the Fermi level.", "hole_barrier_eV": "The Fermi level less the substrate's valence edge.", "work_of_separation_J_per_m2": "The energy to part the interface into two relaxed slabs, with the film still strained.", "shortest_distance_across_A": "The shortest distance between an atom of the substrate and one of the film.", "interface_dipole_eV": "How far joining raises the film's levels against the substrate's, from where a common vacuum level puts them."}, "search": ["the learned potential PET-MAD, with D3's dispersion, relaxed 128 placings of 4 pairs of endings, and has a work of separation of 1.38 J/m² for this one", "La₂Si₂O₇ ends, before relaxing and in one cell of its face, in LaO₂, SiO at 0.9 Å, LaO₂ at 2.1 Å, O₂ at 2.4 Å", "CoB ends, before relaxing and in one cell of its face, in CoB, CoB at 1.0 Å, CoB at 1.9 Å, CoB at 2.9 Å"], "other_endings": ["in the same DFT with La₂Si₂O₇ ending in LaO, O at 0.4 Å, SiO at 1.2 Å, LaO₂ at 2.4 Å, which ranks 0.28 J/m² behind: electron barrier 3.54 eV, hole barrier 3.40 eV, dipole +1.84 eV and work of separation 1.27 J/m², with a bare ionisation energy of 6.51 eV for La₂Si₂O₇ and B–O nearest across (its joined cell's furthest atom, of O, moved 1.08 Å)", "in the same DFT with CoB ending in another arrangement of the same planes, which ranks 0.37 J/m² behind: electron barrier 3.09 eV, hole barrier 3.86 eV, dipole +0.88 eV and work of separation 1.13 J/m², with a bare work function of 5.22 eV for CoB and B–O nearest across (its joined cell's furthest atom, of O, moved 1.16 Å; less sure, for a rearranged bare slab)"], "bonding": "shortest distance across 1.42 Å (B–O, the film's atom first); contacts within 1.17 times their covalent radii and 0.7 Å of both atoms' shortest: B–O 2.1 per nm² at 1.42–1.43 Å, Co–O 3.2 per nm² at 1.90–1.99 Å, Co–La 2.1 per nm² at 2.24–3.12 Å, B–La 2.1 per nm² at 2.81–3.04 Å", "structure": {"cell_A": [[5.424, 8.746, 0.0], [-5.424, 8.746, 0.0], [0.0, 0.0, 44.8]], "symbols": "O O La Si O O La O O O Si Si O O O La O O Si La O O O O La Si O O La O O O Si Si O O O La O O Si La O O O O La Si O O La O O O Si Si O O O La O O Si La O O O O La Si O O La O O O Si Si O O O La O O Si La O O O O La Si O O La O O O Si Si O O O La O O Si La O O O O La Si O O La O O O Si Si O O O La O O Si La O O B Co Co B B Co Co B B Co Co B B Co Co B B Co Co B B Co Co B B Co Co B B Co Co B B Co Co B B Co Co B B Co Co B B Co Co B B Co Co B B Co Co B B Co Co B B Co Co B B Co Co B B Co Co B B Co Co B B Co Co B B Co Co B B Co Co B B Co Co B B Co Co B B Co Co B B Co Co B B Co Co B B Co Co B B Co Co B B Co Co B B Co Co B B Co Co B B Co Co B B Co Co B B Co Co B B Co Co B", "substrate_atoms": 132, "positions_from_the_learned_potential_A": [[0.54, 3.92, 7.27], [-1.93, 12.0, 6.65], [-3.74, 10.9, 7.19], [-1.02, 12.96, 7.59], [-1.37, 14.52, 7.63], [1.25, 6.98, 8.8], [4.32, 7.54, 8.88], [0.1, 1.23, 8.86], [-1.27, 12.36, 9.14], [-2.48, 9.98, 9.09], [-1.14, 10.81, 9.56], [1.47, 6.64, 10.34], [2.85, 7.35, 10.84], [1.41, 5.08, 10.81], [0.22, 7.45, 11.07], [-3.96, 9.67, 11.11], [-0.9, 10.66, 11.15], [-3.46, 11.62, 12.24], [1.58, 4.43, 12.3], [4.2, 7.08, 12.99], [2.81, 5.11, 13.12], [0.22, 4.67, 13.18], [-2.7, 9.04, 13.28], [0.14, 0.74, 13.35], [-1.26, 11.45, 13.47], [-4.05, 8.81, 14.16], [0.98, 7.25, 14.22], [3.78, 6.43, 15.29], [1.49, 5.32, 15.34], [-2.65, 11.84, 15.48], [-3.88, 9.43, 15.65], [0.18, 3.02, 15.74], [-3.88, 10.97, 16.16], [-1.36, 15.27, 16.87], [0.01, 5.73, 17.29], [4.07, 8.06, 17.38], [2.84, 5.65, 17.55], [-1.31, 12.17, 17.69], [-3.59, 11.06, 17.74], [-0.79, 10.25, 18.81], [4.24, 8.68, 18.87], [1.44, 6.04, 19.56], [0.05, 8.01, 19.68], [2.88, 8.45, 19.75], [-0.03, 12.82, 19.85], [-2.62, 12.38, 19.91], [-4.01, 10.42, 20.04], [-1.38, 13.04, 20.74], [-1.77, 14.6, 20.78], [1.04, 6.79, 21.83], [4.18, 7.77, 21.9], [0.06, 1.21, 22.06], [-1.26, 12.44, 22.24], [-2.54, 10.08, 22.56], [-1.15, 10.91, 22.82], [1.24, 6.76, 23.41], [2.74, 7.18, 23.82], [0.52, 5.39, 23.98], [0.25, 7.93, 24.03], [-4.16, 9.76, 24.42], [-0.61, 10.84, 24.33], [1.65, 3.13, 24.96], [1.01, 4.52, 25.32], [3.99, 6.71, 25.86], [1.86, 5.71, 26.02], [-0.42, 4.46, 26.18], [0.54, 12.67, 7.27], [-1.93, 3.25, 6.65], [1.68, 10.9, 7.19], [-1.02, 4.22, 7.59], [-1.37, 5.78, 7.63], [-4.18, 6.98, 8.8], [-1.11, 7.54, 8.88], [0.1, 9.98, 8.86], [-1.27, 3.62, 9.14], [2.94, 9.98, 9.09], [-1.14, 2.06, 9.56], [-3.95, 6.64, 10.34], [-2.57, 7.35, 10.84], [1.41, 13.82, 10.81], [0.22, 16.19, 11.07], [1.46, 9.67, 11.11], [-0.9, 1.91, 11.15], [1.96, 11.62, 12.24], [1.58, 13.18, 12.3], [-1.22, 7.08, 12.99], [-2.62, 5.11, 13.12], [0.22, 13.41, 13.18], [2.73, 9.04, 13.28], [0.14, 9.48, 13.35], [-1.26, 2.7, 13.47], [1.37, 8.81, 14.16], [-4.44, 7.25, 14.22], [-1.64, 6.43, 15.29], [1.49, 14.06, 15.34], [2.77, 11.84, 15.48], [1.54, 9.43, 15.65], [0.18, 11.76, 15.74], [1.55, 10.97, 16.16], [-1.36, 6.52, 16.87], [0.01, 14.47, 17.29], [-1.35, 8.06, 17.38], [-2.58, 5.65, 17.55], [-1.31, 3.43, 17.69], [1.83, 11.06, 17.74], [-0.79, 1.5, 18.81], [-1.18, 8.68, 18.87], [1.44, 14.79, 19.56], [0.05, 16.76, 19.68], [-2.54, 8.45, 19.75], [-0.03, 4.08, 19.85], [2.8, 12.38, 19.91], [1.41, 10.42, 20.04], [-1.38, 4.29, 20.75], [-1.76, 5.85, 20.88], [1.04, 15.39, 21.86], [-1.26, 7.91, 21.86], [-0.01, 10.09, 21.95], [-1.2, 3.58, 22.21], [2.83, 10.05, 22.26], [-1.21, 2.04, 22.72], [1.35, 15.31, 23.43], [-2.69, 7.36, 23.83], [1.39, 13.75, 23.95], [0.15, 16.19, 24.14], [1.51, 10.04, 24.38], [-1.05, 1.75, 24.3], [1.89, 11.87, 25.77], [1.22, 13.3, 25.52], [-1.16, 6.82, 25.64], [-3.32, 5.79, 26.23], [-0.32, 13.43, 25.95], [3.75, 8.36, 38.12], [1.71, 7.93, 38.15], [2.95, 9.98, 37.38], [-0.33, 1.75, 37.37], [1.19, 7.14, 36.39], [3.33, 7.68, 36.3], [4.7, 9.89, 35.4], [2.57, 9.37, 35.39], [3.75, 8.34, 34.44], [1.61, 7.81, 34.44], [2.97, 10.0, 33.49], [-0.32, 1.78, 33.49], [1.21, 7.17, 32.52], [3.35, 7.69, 32.52], [4.69, 9.9, 31.56], [2.57, 9.37, 31.54], [3.74, 8.35, 30.61], [1.62, 7.8, 30.62], [3.0, 10.08, 29.62], [-0.29, 1.8, 29.61], [1.17, 7.11, 28.67], [3.31, 7.75, 28.64], [4.67, 9.77, 27.8], [2.59, 9.39, 27.79], [1.04, 3.99, 38.12], [-1.01, 3.56, 38.15], [0.24, 5.61, 37.38], [2.38, 6.13, 37.37], [-1.52, 2.77, 36.39], [0.61, 3.31, 36.3], [1.99, 5.51, 35.4], [-0.14, 4.99, 35.39], [1.04, 3.96, 34.44], [-1.1, 3.43, 34.44], [0.26, 5.63, 33.49], [2.39, 6.15, 33.49], [-1.5, 2.8, 32.52], [0.63, 3.32, 32.52], [1.97, 5.5, 31.56], [-0.14, 4.99, 31.54], [1.04, 3.94, 30.6], [-1.07, 3.44, 30.6], [0.24, 5.57, 29.6], [2.4, 6.16, 29.65], [-1.37, 2.91, 28.61], [0.75, 3.29, 28.66], [2.19, 5.38, 27.86], [-0.54, 4.36, 27.58], [1.04, 9.82, 38.12], [-1.01, 9.39, 38.15], [0.24, 11.44, 37.38], [2.38, 11.96, 37.37], [-1.52, 8.6, 36.39], [0.61, 9.14, 36.3], [1.99, 11.34, 35.4], [-0.14, 10.82, 35.39], [1.04, 9.79, 34.44], [-1.1, 9.26, 34.44], [0.26, 11.46, 33.49], [2.39, 11.98, 33.49], [-1.5, 8.63, 32.52], [0.63, 9.15, 32.52], [2.0, 11.34, 31.56], [-0.14, 10.8, 31.56], [1.04, 9.78, 30.59], [-1.09, 9.25, 30.6], [0.29, 11.47, 29.68], [2.39, 11.98, 29.57], [-1.51, 8.65, 28.63], [0.69, 9.12, 28.61], [1.82, 11.23, 27.68], [-0.15, 10.78, 27.88], [-1.67, 5.44, 38.12], [1.71, 13.76, 38.15], [-2.47, 7.06, 37.38], [-0.33, 7.58, 37.37], [1.19, 12.97, 36.39], [-2.1, 4.76, 36.3], [-0.72, 6.97, 35.4], [-2.86, 6.45, 35.39], [-1.67, 5.42, 34.44], [1.61, 13.64, 34.44], [-2.45, 7.09, 33.49], [-0.32, 7.61, 33.49], [1.21, 13.0, 32.52], [-2.08, 4.77, 32.52], [-0.71, 6.96, 31.55], [-2.86, 6.44, 31.58], [-1.67, 5.42, 30.6], [1.61, 13.64, 30.62], [-2.53, 7.07, 29.72], [-0.28, 7.63, 29.65], [1.24, 13.08, 28.67], [-2.11, 4.78, 28.73], [-1.01, 6.89, 27.94], [-3.16, 6.07, 27.63], [1.04, 15.65, 38.12], [-1.01, 15.22, 38.15], [-5.19, 8.52, 37.38], [-3.04, 9.04, 37.37], [-1.52, 14.43, 36.39], [0.61, 14.97, 36.3], [-3.43, 8.43, 35.4], [-0.14, 16.65, 35.39], [1.04, 15.63, 34.44], [-1.1, 15.09, 34.44], [-5.16, 8.54, 33.49], [-3.03, 9.06, 33.49], [-1.5, 14.46, 32.52], [0.63, 14.98, 32.52], [-3.43, 8.43, 31.59], [-0.16, 16.65, 31.58], [1.02, 15.63, 30.64], [-1.13, 15.11, 30.64], [-5.16, 8.58, 29.72], [-3.0, 9.08, 29.62], [-1.48, 14.51, 28.7], [0.58, 15.04, 28.72], [-3.54, 8.33, 27.84], [-0.09, 16.69, 27.9], [-1.67, 11.27, 38.12], [-3.72, 10.84, 38.15], [-2.47, 12.89, 37.38], [-0.33, 13.41, 37.37], [-4.23, 10.06, 36.39], [-2.1, 10.59, 36.3], [-0.72, 12.8, 35.4], [-2.86, 12.28, 35.39], [-1.67, 11.25, 34.44], [-3.81, 10.72, 34.44], [-2.45, 12.92, 33.49], [-0.32, 13.44, 33.49], [-4.21, 10.08, 32.52], [-2.08, 10.6, 32.52], [-0.7, 12.79, 31.58], [-2.85, 12.26, 31.58], [-1.67, 11.22, 30.62], [-3.79, 10.7, 30.62], [-2.38, 12.92, 29.74], [-0.3, 13.45, 29.64], [-4.16, 10.09, 28.62], [-2.03, 10.62, 28.64], [-0.79, 12.75, 27.78], [-2.8, 12.23, 27.9]], "relaxed_positions_A": [[0.54, 3.92, 7.27], [-1.93, 12.0, 6.65], [-3.74, 10.9, 7.19], [-1.02, 12.96, 7.59], [-1.37, 14.52, 7.63], [1.25, 6.98, 8.8], [4.32, 7.54, 8.88], [0.1, 1.23, 8.86], [-1.27, 12.36, 9.14], [-2.48, 9.98, 9.09], [-1.14, 10.81, 9.56], [1.47, 6.64, 10.34], [2.85, 7.35, 10.84], [1.41, 5.08, 10.81], [0.22, 7.45, 11.07], [-3.96, 9.67, 11.11], [-0.9, 10.66, 11.15], [-3.46, 11.62, 12.24], [1.58, 4.43, 12.3], [4.2, 7.08, 12.99], [2.81, 5.11, 13.12], [0.22, 4.67, 13.18], [-2.7, 9.04, 13.28], [0.14, 0.74, 13.35], [-1.26, 11.45, 13.47], [-4.05, 8.81, 14.16], [0.98, 7.25, 14.22], [3.78, 6.43, 15.29], [1.49, 5.32, 15.34], [-2.65, 11.84, 15.48], [-3.88, 9.43, 15.65], [0.18, 3.02, 15.74], [-3.88, 10.97, 16.16], [-1.36, 15.27, 16.87], [0.01, 5.73, 17.29], [4.07, 8.06, 17.38], [2.84, 5.65, 17.55], [-1.31, 12.17, 17.69], [-3.59, 11.06, 17.74], [-0.79, 10.25, 18.81], [4.24, 8.68, 18.87], [1.44, 6.04, 19.56], [0.05, 8.01, 19.68], [2.88, 8.45, 19.75], [-0.03, 12.82, 19.85], [-2.62, 12.38, 19.91], [-4.01, 10.42, 20.04], [-1.39, 13.04, 20.74], [-1.77, 14.61, 20.78], [1.04, 6.82, 21.82], [4.18, 7.78, 21.89], [0.05, 1.23, 22.04], [-1.26, 12.45, 22.25], [-2.54, 10.09, 22.55], [-1.14, 10.92, 22.82], [1.23, 6.78, 23.41], [2.72, 7.25, 23.84], [0.57, 5.37, 23.95], [0.22, 7.92, 24.05], [-4.16, 9.78, 24.39], [-0.59, 10.83, 24.32], [1.67, 3.13, 24.96], [1.01, 4.51, 25.3], [4.0, 6.66, 25.82], [1.88, 5.67, 26.03], [-0.43, 4.46, 26.16], [0.54, 12.67, 7.27], [-1.93, 3.25, 6.65], [1.68, 10.9, 7.19], [-1.02, 4.22, 7.59], [-1.37, 5.78, 7.63], [-4.18, 6.98, 8.8], [-1.11, 7.54, 8.88], [0.1, 9.98, 8.86], [-1.27, 3.62, 9.14], [2.94, 9.98, 9.09], [-1.14, 2.06, 9.56], [-3.95, 6.64, 10.34], [-2.57, 7.35, 10.84], [1.41, 13.82, 10.81], [0.22, 16.19, 11.07], [1.46, 9.67, 11.11], [-0.9, 1.91, 11.15], [1.96, 11.62, 12.24], [1.58, 13.18, 12.3], [-1.22, 7.08, 12.99], [-2.62, 5.11, 13.12], [0.22, 13.41, 13.18], [2.73, 9.04, 13.28], [0.14, 9.48, 13.35], [-1.26, 2.7, 13.47], [1.37, 8.81, 14.16], [-4.44, 7.25, 14.22], [-1.64, 6.43, 15.29], [1.49, 14.06, 15.34], [2.77, 11.84, 15.48], [1.54, 9.43, 15.65], [0.18, 11.76, 15.74], [1.55, 10.97, 16.16], [-1.36, 6.52, 16.87], [0.01, 14.47, 17.29], [-1.35, 8.06, 17.38], [-2.58, 5.65, 17.55], [-1.31, 3.43, 17.69], [1.83, 11.06, 17.74], [-0.79, 1.5, 18.81], [-1.18, 8.68, 18.87], [1.44, 14.79, 19.56], [0.05, 16.76, 19.68], [-2.54, 8.45, 19.75], [-0.03, 4.08, 19.85], [2.8, 12.38, 19.91], [1.41, 10.42, 20.04], [-1.39, 4.29, 20.75], [-1.76, 5.85, 20.87], [1.05, 15.4, 21.86], [-1.26, 7.91, 21.86], [-0.02, 10.09, 21.94], [-1.21, 3.6, 22.23], [2.82, 10.06, 22.25], [-1.21, 2.05, 22.71], [1.36, 15.3, 23.43], [-2.68, 7.33, 23.85], [1.37, 13.75, 23.96], [0.15, 16.18, 24.12], [1.52, 10.01, 24.36], [-1.06, 1.75, 24.29], [1.88, 11.84, 25.79], [1.2, 13.27, 25.52], [-1.17, 6.85, 25.72], [-3.37, 5.76, 26.27], [-0.34, 13.37, 25.96], [3.74, 8.35, 38.16], [1.7, 7.92, 38.19], [2.94, 9.97, 37.42], [-0.34, 1.74, 37.41], [1.18, 7.14, 36.43], [3.31, 7.67, 36.34], [4.69, 9.88, 35.44], [2.56, 9.36, 35.43], [3.74, 8.33, 34.48], [1.6, 7.8, 34.48], [2.96, 9.99, 33.53], [-0.33, 1.77, 33.53], [1.2, 7.16, 32.56], [3.33, 7.68, 32.55], [4.68, 9.89, 31.61], [2.55, 9.35, 31.58], [3.72, 8.34, 30.63], [1.59, 7.77, 30.63], [2.96, 10.07, 29.66], [-0.3, 1.81, 29.66], [1.18, 7.1, 28.66], [3.34, 7.76, 28.66], [4.68, 9.8, 27.84], [2.58, 9.4, 27.84], [1.03, 3.98, 38.16], [-1.02, 3.55, 38.19], [0.23, 5.6, 37.42], [2.37, 6.12, 37.41], [-1.53, 2.76, 36.43], [0.6, 3.3, 36.34], [1.98, 5.51, 35.44], [-0.15, 4.98, 35.43], [1.03, 3.96, 34.48], [-1.11, 3.43, 34.48], [0.25, 5.62, 33.53], [2.38, 6.14, 33.53], [-1.51, 2.79, 32.56], [0.62, 3.31, 32.55], [1.97, 5.5, 31.61], [-0.15, 4.97, 31.59], [1.03, 3.94, 30.63], [-1.1, 3.42, 30.63], [0.23, 5.58, 29.66], [2.4, 6.17, 29.68], [-1.4, 2.89, 28.63], [0.69, 3.32, 28.7], [2.17, 5.39, 27.88], [-0.55, 4.34, 27.57], [1.03, 9.81, 38.16], [-1.02, 9.38, 38.19], [0.23, 11.43, 37.42], [2.37, 11.95, 37.41], [-1.53, 8.59, 36.43], [0.6, 9.13, 36.34], [1.98, 11.34, 35.44], [-0.15, 10.82, 35.43], [1.03, 9.79, 34.48], [-1.11, 9.26, 34.48], [0.25, 11.45, 33.53], [2.38, 11.97, 33.53], [-1.51, 8.62, 32.56], [0.62, 9.14, 32.55], [1.99, 11.33, 31.61], [-0.15, 10.79, 31.59], [1.03, 9.77, 30.62], [-1.12, 9.24, 30.61], [0.29, 11.47, 29.7], [2.38, 11.99, 29.62], [-1.53, 8.64, 28.63], [0.71, 9.14, 28.63], [1.83, 11.27, 27.69], [-0.17, 10.74, 27.92], [-1.68, 5.44, 38.16], [1.7, 13.75, 38.19], [-2.48, 7.05, 37.42], [-0.34, 7.58, 37.41], [1.18, 12.97, 36.43], [-2.11, 4.76, 36.34], [-0.73, 6.96, 35.44], [-2.87, 6.44, 35.43], [-1.68, 5.41, 34.48], [1.6, 13.63, 34.48], [-2.46, 7.08, 33.53], [-0.33, 7.6, 33.53], [1.2, 12.99, 32.56], [-2.09, 4.77, 32.55], [-0.72, 6.97, 31.6], [-2.86, 6.44, 31.6], [-1.67, 5.43, 30.63], [1.59, 13.63, 30.64], [-2.54, 7.06, 29.69], [-0.28, 7.65, 29.68], [1.26, 13.12, 28.68], [-2.08, 4.77, 28.74], [-0.88, 6.91, 27.94], [-3.28, 5.88, 27.69], [1.03, 15.64, 38.16], [-1.02, 15.21, 38.19], [-5.2, 8.51, 37.42], [-3.05, 9.03, 37.41], [-1.53, 14.42, 36.43], [0.6, 14.96, 36.34], [-3.45, 8.42, 35.44], [-0.15, 16.65, 35.43], [1.03, 15.62, 34.48], [-1.11, 15.09, 34.48], [-5.17, 8.54, 33.53], [-3.04, 9.06, 33.53], [-1.51, 14.45, 32.56], [0.62, 14.97, 32.55], [-3.43, 8.42, 31.62], [-0.17, 16.64, 31.62], [1.01, 15.63, 30.67], [-1.15, 15.09, 30.65], [-5.18, 8.57, 29.77], [-3.01, 9.09, 29.64], [-1.5, 14.49, 28.72], [0.55, 15.05, 28.76], [-3.59, 8.38, 27.87], [-0.13, 16.7, 27.95], [-1.68, 11.27, 38.16], [-3.73, 10.84, 38.19], [-2.48, 12.89, 37.42], [-0.34, 13.41, 37.41], [-4.24, 10.05, 36.43], [-2.11, 10.59, 36.34], [-0.73, 12.79, 35.44], [-2.87, 12.27, 35.43], [-1.68, 11.24, 34.48], [-3.82, 10.71, 34.48], [-2.46, 12.91, 33.53], [-0.33, 13.43, 33.53], [-4.22, 10.08, 32.56], [-2.09, 10.6, 32.55], [-0.71, 12.79, 31.62], [-2.87, 12.24, 31.61], [-1.67, 11.23, 30.64], [-3.82, 10.69, 30.62], [-2.42, 12.9, 29.75], [-0.32, 13.45, 29.68], [-4.17, 10.12, 28.61], [-2.0, 10.64, 28.67], [-0.78, 12.75, 27.8], [-2.88, 12.18, 27.94]], "largest_force_eV_per_A": 0.065}, "notes_on_the_results": {"warnings": ["Alone, the slab of La₂Si₂O₇ has rearranged, moving an atom of La by 2.4 Å. Its bare levels are that slab's, and the work is measured against it."]}, "run_times": ["structure search with the learned potential PET-MAD and D3 (276 atoms): 1,797 s on 16 vCPUs (Intel Xeon).", "r²SCAN+rVV10 potentials and edges of a bulk crystal in our DFT code (44 atoms): 11 s on 16 vCPUs (AMD EPYC).", "HSE06 band edges of a bulk crystal in our DFT code (44 atoms): 19 s on 60 vCPUs (AMD EPYC).", "r²SCAN+rVV10 relaxation of a slab in our DFT code, 7 runs (132 to 276 atoms): 127 to 3,292 s each on 16 vCPUs (Intel Xeon).", "r²SCAN+rVV10 single point of a slab in our DFT code, 3 runs (276 atoms): 337 to 643 s each on 60 vCPUs (AMD EPYC, Intel Xeon).", "r²SCAN+rVV10 single point of a slab in our DFT code, 4 runs (132 to 144 atoms): 179 to 395 s each on 16 vCPUs (Intel Xeon)."]}